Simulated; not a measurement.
{"material": "Immm V₃B₄(112) on P2₁/c ZrO₂(11-1)", "family": "metals on semiconductors and insulators", "design": {"substrate": "ZrO2", "film": "V3B4", "fit": 1}, "method": "One abrupt interface between two stoichiometric slabs in vacuum, at 0 K, with the film strained to the substrate. Indices are on the axes of each space group's standard setting. Each crystal was relaxed beforehand in r²SCAN+rVV10 in VASP. The learned potential PET-MAD ranked its faces and endings, and with D3 chose the arrangement, and but for magnetic metals and some other magnets set the film's thinning and inner displacements and each slab's far face, which DFT holds as they are. r²SCAN+rVV10 in our DFT code (PAW, 480 eV, dipole correction) relaxed up to 6 Å on each side of the interface, and the same atoms of each slab alone, for up to three pairs of endings. The values are those of the pair with the highest work of separation less the cost of its two cuts, which is the potential's less what the bare slabs gain in DFT. Band edges are those of the unstrained bulk crystals in HSE06, plus any spin–orbit shift from r²SCAN in VASP, lined up by the atoms' potentials in each slab's middle, and followed to the interface along any field there.", "check_against_measurements": {"summary": "The barriers were compared with published measurements on 249 pairs, whatever face was measured and with a pair's two barriers related by its measured gap, and were 0.45 eV off for electrons and 0.53 for holes (root mean square), with the largest misses on wide gaps. Their differences between two substrates under one metal beat predicting none, though for electrons only narrowly without the gaps of over 5 eV, but those between two metals on one substrate didn't: they were 0.44 eV off against 0.38, though 70% of those measured at 0.2 eV or more had the right sign. The works were compared with those of 62 pairs, mostly from liquid drops on ceramics or glass and then raised by 28% (the median by which the solid metals' calculated surface energies exceed their liquids' measured surface tensions), and were 0.76 J/m² too high on average, most of all on nitrides, SiC and diamond, and their differences were worse than predicting none (1.04 against 0.54 J/m²). The dipole is unchecked. Where two metals' barriers were calculated to differ by 0.65 eV or more, the measured difference was typically a third of that, so a ranking of metals is the calculation's, and may not hold in real contacts. The 25 electron barriers that were calculated at 0.6 eV or less, with 1.5 eV or more for holes, were 0.5 eV too low on average. About a fifth of the library was added after this comparison: most of its magnets, ordered alloys and semimetals, every crystal of over 24 atoms, and those with Pr, Nd or a noble gas. Eleven electron barriers with those metals, seven of them Cr's, were then 0.77 eV off, or 0.43 without Cr on BN, which was 2.2 eV too low. Three more were stopped unfinished.", "properties": {"electron barrier": {"bar": "missed, with an error in a change of substrate of 0.63 eV, against a bar of 0.40 and 1.31 for predicting no change", "least_change_taken_as_resolved": "0.65 eV"}, "hole barrier": {"bar": "missed, with an error in a change of substrate of 0.80 eV, against a bar of 0.40 and 1.71 for predicting no change", "least_change_taken_as_resolved": "0.8 eV"}}, "failed": {"a barrier's change between two metals on one substrate": "an error of 0.44 eV, against a bar of 0.40 and 0.38 for predicting no change", "work of separation": "an error in a change of 1.04 J/m², against a bar of 0.45 and 0.54 for predicting no change"}}, "known_limit": "Against measurements of liquid metals on crystals with a gap, this method's works of separation did worse than predicting no change. They are those of ideal, clean faces, and can be many times the measured ones, above all on diamond, SiC and nitrides.", "warnings": ["Nothing tests how far the two crystals would react in time, or whether this interface could be grown. Other faces, endings or oxygen contents can give very different values."], "substrate": {"formula": "ZrO2", "space_group": "P2_1/c", "lattice_lengths_A": [5.141, 5.22, 5.318], "face": "(11-1)", "cells_in_the_ending": 1, "outer_planes_before_relaxing": "O, O₂ at 0.5 Å, Zr₂O at 1.0 Å, Zr₂O at 1.4 Å", "on_the_relaxed_bare_face": "each element's outermost atom lies at a depth of 0.0 Å for O and 0.9 Å for Zr", "hse06_gap_eV": 5.2, "r2scan_rvv10_gap_without_spin_orbit_coupling_eV": 4.13, "spin_orbit_coupling_included": true, "bare_ionisation_energy_eV": 7.84, "bare_electron_affinity_eV": 2.64}, "film": {"formula": "V3B4", "space_group": "Immm", "lattice_lengths_A": [2.967, 3.022, 13.148], "face": "(112)", "cells_in_the_ending": 1, "outer_planes_before_relaxing": "VB₂, V₂B at 0.6 Å, B at 0.9 Å, VB₂ at 2.1 Å", "on_the_relaxed_bare_face": "each element's outermost atom lies at a depth of 0.0 Å for B and 0.2 Å for V", "note": "The lattice lengths are the unstrained crystal's, and the bare levels the strained film's.", "bare_work_function_eV": 4.76}, "fit": "3 cells of V₃B₄(112) on 2 of ZrO₂(11-1), with [11-1] along [101], in 89.0 Å² and 270 atoms; the film is strained by +3.5% and −2.0% in the plane and +0.1% along its normal", "values": {"electron_barrier_eV": 1.39, "hole_barrier_eV": 3.81, "work_of_separation_J_per_m2": 1.68, "shortest_distance_across_A": 1.45, "interface_dipole_eV": 0.74}, "standard_errors": {}, "definitions": {"electron_barrier_eV": "The substrate's conduction edge less the Fermi level.", "hole_barrier_eV": "The Fermi level less the substrate's valence edge.", "work_of_separation_J_per_m2": "The energy to part the interface into two relaxed slabs, with the film still strained.", "shortest_distance_across_A": "The shortest distance between an atom of the substrate and one of the film.", "interface_dipole_eV": "How far joining raises the film's levels against the substrate's, from where a common vacuum level puts them."}, "search": ["the learned potential PET-MAD, with D3's dispersion, relaxed 32 placings, and has a work of separation of 1.97 J/m² for this one", "ZrO₂ ends, before relaxing and in one cell of its face, in O, O₂ at 0.5 Å, Zr₂O at 1.0 Å, Zr₂O at 1.4 Å", "V₃B₄ ends, before relaxing and in one cell of its face, in VB₂, V₂B at 0.6 Å, B at 0.9 Å, VB₂ at 2.1 Å"], "other_endings": [], "bonding": "shortest distance across 1.45 Å (B–O, the film's atom first); contacts within 1.17 times their covalent radii and 0.7 Å of both atoms' shortest: B–O 2.2 per nm² at 1.45–1.47 Å, V–O 6.7 per nm² at 1.97–2.28 Å, B–Zr 7.9 per nm² at 2.39–2.98 Å, V–Zr 2.2 per nm² at 2.91–3.15 Å", "structure": {"cell_A": [[6.774, 0.0, 0.0], [-0.273, 13.133, 0.0], [0.0, 0.0, 44.8]], "symbols": "O O O Zr O Zr Zr O Zr O O O O O O Zr O Zr Zr O Zr O O O O O O Zr O Zr Zr O Zr O O O O O O Zr O Zr Zr O Zr O O O O O O Zr O Zr Zr O Zr O O O O O O Zr O Zr Zr O Zr O O O O O O Zr O Zr Zr O Zr O O O O O O Zr O Zr Zr O Zr O O O O O O Zr O Zr Zr O Zr O O O O O O Zr O Zr Zr O Zr O O O O O O Zr O Zr Zr O Zr O O O O O O Zr O Zr Zr O Zr O O O B B V V V B B B B V V V B B B B V V V B B B B V V V B B B B V V V B B B B V V V B B B B V V V B B B B V V V B B B B V V V B B B B V V V B B B B V V V B B B B V V V B B B B V V V B B B B V V V B B B B V V V B B B B V V V B B B B V V V B B B B V V V B B", "substrate_atoms": 144, "positions_from_the_learned_potential_A": [[4.4, 2.14, 7.29], [1.41, 1.27, 7.73], [6.15, 4.51, 7.82], [6.16, 2.23, 8.18], [6.01, 0.11, 8.21], [4.51, 5.89, 8.45], [1.16, 5.18, 8.73], [3.12, 4.3, 8.44], [3.01, 2.24, 8.72], [3.23, 0.07, 9.25], [1.01, 3.2, 9.43], [4.98, 2.36, 9.78], [4.26, 6.18, 10.42], [1.47, 5.46, 10.81], [2.77, 2.03, 11.01], [6.24, 6.39, 11.35], [6.05, 4.34, 11.5], [1.25, 3.4, 11.59], [4.73, 2.78, 11.78], [6.7, 1.85, 11.91], [2.96, 6.4, 12.05], [3.22, 4.19, 12.37], [4.5, 0.75, 12.55], [4.93, 6.53, 12.93], [1.03, 3.82, 13.61], [4.98, 3.03, 13.99], [2.74, 6.17, 14.18], [2.99, 3.96, 14.51], [2.79, 1.92, 14.67], [4.75, 1.02, 14.78], [1.48, 0.35, 14.93], [-0.09, 6.01, 15.04], [6.49, 3.98, 15.2], [-0.03, 1.76, 15.53], [4.5, 4.9, 15.72], [1.68, 4.11, 16.1], [4.55, 1.4, 16.78], [1.73, 0.62, 17.16], [6.26, 3.75, 17.35], [6.51, 1.54, 17.68], [2.79, 6.07, 17.84], [4.75, 5.17, 17.94], [1.48, 4.5, 18.1], [3.44, 3.6, 18.21], [3.24, 1.56, 18.36], [-0.03, 5.91, 18.7], [1.25, 2.48, 18.89], [5.2, 1.7, 19.26], [4.55, 5.55, 19.95], [1.74, 4.78, 20.33], [3.0, 1.33, 20.52], [6.52, 5.68, 20.85], [6.32, 3.64, 20.94], [1.51, 2.76, 21.04], [5.01, 2.06, 21.23], [0.21, 1.2, 21.44], [3.28, 5.71, 21.52], [3.51, 3.5, 21.8], [4.74, 0.09, 22.08], [5.24, 5.69, 22.52], [1.34, 3.37, 23.05], [5.25, 2.38, 23.41], [3.05, 5.48, 23.72], [3.36, 3.32, 23.88], [3.04, 1.29, 24.05], [4.99, 0.4, 24.31], [5.02, 6.3, 24.53], [0.28, 5.59, 24.84], [-0.02, 3.38, 24.53], [0.21, 1.34, 24.96], [4.9, 4.13, 25.2], [2.02, 3.36, 25.63], [0.88, 8.71, 7.29], [4.66, 7.84, 7.73], [2.62, 11.07, 7.82], [2.64, 8.8, 8.18], [2.48, 6.68, 8.21], [0.99, 12.46, 8.45], [4.41, 11.75, 8.73], [6.37, 10.86, 8.44], [6.26, 8.8, 8.72], [6.48, 6.64, 9.25], [4.26, 9.76, 9.43], [1.45, 8.93, 9.78], [0.74, 12.74, 10.42], [4.72, 12.02, 10.81], [6.02, 8.6, 11.01], [2.72, 12.96, 11.35], [2.53, 10.91, 11.5], [4.5, 9.97, 11.59], [1.21, 9.34, 11.78], [3.17, 8.42, 11.91], [6.21, 12.96, 12.05], [6.47, 10.76, 12.37], [0.97, 7.32, 12.55], [1.4, 13.1, 12.93], [4.28, 10.39, 13.61], [1.46, 9.6, 13.99], [5.99, 12.74, 14.18], [6.24, 10.52, 14.51], [6.04, 8.49, 14.67], [1.23, 7.58, 14.78], [4.73, 6.92, 14.93], [3.16, 12.58, 15.04], [2.96, 10.54, 15.2], [3.22, 8.33, 15.53], [0.97, 11.47, 15.72], [4.93, 10.68, 16.1], [1.03, 7.97, 16.78], [4.98, 7.18, 17.16], [2.74, 10.32, 17.35], [2.99, 8.1, 17.68], [6.04, 12.64, 17.84], [1.23, 11.73, 17.94], [4.73, 11.07, 18.1], [-0.09, 10.16, 18.21], [6.49, 8.13, 18.36], [3.22, 12.48, 18.7], [4.5, 9.05, 18.89], [1.68, 8.26, 19.26], [1.03, 12.12, 19.95], [4.97, 11.36, 20.34], [6.25, 7.89, 20.53], [2.98, 12.25, 20.84], [2.77, 10.2, 20.92], [4.73, 9.34, 21.07], [1.46, 8.65, 21.23], [3.46, 7.75, 21.46], [6.48, 12.29, 21.53], [-0.08, 10.08, 21.84], [1.28, 6.62, 22.06], [1.68, 12.34, 22.46], [4.46, 9.93, 23.08], [1.7, 8.96, 23.38], [6.18, 12.18, 23.69], [6.42, 9.8, 23.92], [6.28, 7.8, 23.88], [1.61, 7.01, 24.18], [1.36, 12.94, 24.44], [3.44, 11.98, 24.88], [3.09, 9.88, 24.66], [3.5, 7.71, 24.93], [1.14, 10.87, 24.91], [5.1, 9.58, 25.56], [1.86, 12.79, 37.51], [5.95, 2.96, 37.34], [2.63, 1.79, 37.26], [0.08, 0.68, 36.99], [3.95, 12.75, 36.81], [0.81, 2.91, 37.05], [4.83, 1.81, 36.76], [1.37, 1.89, 35.55], [5.37, 0.79, 35.37], [1.77, 12.82, 35.33], [6.13, 2.96, 35.06], [3.53, 1.88, 34.86], [0.21, 0.79, 34.82], [3.93, 12.83, 34.64], [0.51, 12.88, 33.53], [4.68, 3.02, 33.35], [1.35, 1.93, 33.33], [5.53, 0.84, 33.07], [2.67, 12.89, 32.83], [6.3, 3.05, 32.82], [3.5, 1.95, 32.63], [0.1, 1.98, 31.53], [4.08, 0.89, 31.34], [0.49, 12.93, 31.33], [4.85, 3.09, 31.08], [2.26, 1.99, 30.83], [5.7, 0.91, 30.82], [2.65, 12.93, 30.64], [6.01, 13.0, 29.54], [3.39, 3.14, 29.34], [0.08, 2.06, 29.32], [4.26, 0.96, 29.08], [1.4, 12.99, 28.88], [5.01, 3.14, 28.82], [2.24, 2.03, 28.64], [5.57, 2.1, 27.49], [2.84, 0.98, 27.27], [6.02, 13.07, 27.38], [3.4, 12.01, 27.05], [0.97, 2.02, 26.88], [4.46, 1.03, 26.79], [1.36, 13.01, 26.82], [2.04, 4.03, 37.51], [5.85, 7.34, 37.34], [2.54, 6.17, 37.26], [-0.01, 5.05, 36.99], [4.13, 3.99, 36.81], [0.72, 7.29, 37.05], [4.74, 6.19, 36.76], [1.27, 6.26, 35.55], [5.28, 5.16, 35.37], [1.95, 4.06, 35.33], [6.04, 7.34, 35.06], [3.44, 6.26, 34.86], [0.12, 5.17, 34.82], [4.11, 4.08, 34.64], [0.7, 4.12, 33.53], [4.59, 7.4, 33.35], [1.26, 6.31, 33.33], [5.44, 5.22, 33.07], [2.85, 4.14, 32.83], [6.2, 7.42, 32.82], [3.41, 6.33, 32.63], [0.01, 6.36, 31.53], [3.99, 5.26, 31.34], [0.67, 4.17, 31.33], [4.75, 7.47, 31.06], [2.16, 6.38, 30.82], [5.61, 5.29, 30.81], [2.81, 4.19, 30.63], [6.17, 4.24, 29.51], [3.29, 7.52, 29.31], [-0.06, 6.42, 29.27], [4.12, 5.36, 29.1], [1.55, 4.21, 28.83], [4.9, 7.55, 28.75], [2.1, 6.43, 28.6], [5.42, 6.52, 27.36], [2.63, 5.4, 27.24], [6.03, 4.29, 27.31], [3.53, 3.2, 27.17], [0.79, 6.44, 26.85], [4.23, 5.43, 26.94], [1.45, 4.25, 26.69], [1.95, 8.41, 37.51], [5.76, 11.72, 37.34], [2.45, 10.54, 37.26], [-0.1, 9.43, 36.99], [4.04, 8.37, 36.81], [0.63, 11.66, 37.05], [4.65, 10.57, 36.76], [1.18, 10.64, 35.55], [5.19, 9.54, 35.37], [1.86, 8.44, 35.33], [5.95, 11.72, 35.06], [3.35, 10.64, 34.86], [0.03, 9.55, 34.82], [4.02, 8.46, 34.64], [0.6, 8.5, 33.53], [4.5, 11.78, 33.35], [1.17, 10.69, 33.33], [5.35, 9.6, 33.07], [2.76, 8.52, 32.83], [6.11, 11.8, 32.82], [3.32, 10.71, 32.63], [-0.08, 10.74, 31.53], [3.9, 9.64, 31.34], [0.58, 8.55, 31.33], [4.67, 11.84, 31.08], [2.08, 10.74, 30.81], [5.52, 9.66, 30.8], [2.72, 8.57, 30.61], [6.09, 8.61, 29.49], [3.23, 11.89, 29.33], [-0.09, 10.8, 29.33], [4.08, 9.71, 29.05], [1.47, 8.62, 28.77], [4.84, 11.94, 28.83], [2.09, 10.8, 28.57], [5.44, 10.96, 27.56], [2.65, 9.73, 27.17], [6.08, 8.68, 27.29], [3.36, 7.52, 27.03], [0.84, 10.9, 26.82], [4.35, 9.91, 26.78], [1.38, 8.6, 26.59]], "relaxed_positions_A": [[4.4, 2.14, 7.29], [1.41, 1.27, 7.73], [6.15, 4.51, 7.82], [6.16, 2.23, 8.18], [6.01, 0.11, 8.21], [4.51, 5.89, 8.45], [1.16, 5.18, 8.73], [3.12, 4.3, 8.44], [3.01, 2.24, 8.72], [3.23, 0.07, 9.25], [1.01, 3.2, 9.43], [4.98, 2.36, 9.78], [4.26, 6.18, 10.42], [1.47, 5.46, 10.81], [2.77, 2.03, 11.01], [6.24, 6.39, 11.35], [6.05, 4.34, 11.5], [1.25, 3.4, 11.59], [4.73, 2.78, 11.78], [6.7, 1.85, 11.91], [2.96, 6.4, 12.05], [3.22, 4.19, 12.37], [4.5, 0.75, 12.55], [4.93, 6.53, 12.93], [1.03, 3.82, 13.61], [4.98, 3.03, 13.99], [2.74, 6.17, 14.18], [2.99, 3.96, 14.51], [2.79, 1.92, 14.67], [4.75, 1.02, 14.78], [1.48, 0.35, 14.93], [-0.09, 6.01, 15.04], [6.49, 3.98, 15.2], [-0.03, 1.76, 15.53], [4.5, 4.9, 15.72], [1.68, 4.11, 16.1], [4.55, 1.4, 16.78], [1.73, 0.62, 17.16], [6.26, 3.75, 17.35], [6.51, 1.54, 17.68], [2.79, 6.07, 17.84], [4.75, 5.17, 17.94], [1.48, 4.5, 18.1], [3.44, 3.6, 18.21], [3.24, 1.56, 18.36], [-0.03, 5.91, 18.7], [1.25, 2.48, 18.89], [5.2, 1.7, 19.26], [4.55, 5.55, 19.95], [1.74, 4.78, 20.32], [3.0, 1.33, 20.51], [6.51, 5.69, 20.86], [6.31, 3.64, 20.96], [1.5, 2.76, 21.07], [5.0, 2.05, 21.25], [0.21, 1.19, 21.4], [3.26, 5.73, 21.52], [3.51, 3.5, 21.8], [4.75, 0.06, 22.06], [5.23, 5.82, 22.46], [1.32, 3.34, 23.07], [5.26, 2.29, 23.41], [3.02, 5.51, 23.66], [3.34, 3.3, 23.88], [3.04, 1.27, 24.09], [5.0, 0.38, 24.36], [5.02, 6.31, 24.49], [0.32, 5.59, 24.89], [-0.04, 3.37, 24.57], [0.21, 1.34, 25.02], [4.92, 4.25, 24.83], [2.08, 3.38, 25.67], [0.88, 8.71, 7.29], [4.66, 7.84, 7.73], [2.62, 11.07, 7.82], [2.64, 8.8, 8.18], [2.48, 6.68, 8.21], [0.99, 12.46, 8.45], [4.41, 11.75, 8.73], [6.37, 10.86, 8.44], [6.26, 8.8, 8.72], [6.48, 6.64, 9.25], [4.26, 9.76, 9.43], [1.45, 8.93, 9.78], [0.74, 12.74, 10.42], [4.72, 12.02, 10.81], [6.02, 8.6, 11.01], [2.72, 12.96, 11.35], [2.53, 10.91, 11.5], [4.5, 9.97, 11.59], [1.21, 9.34, 11.78], [3.17, 8.42, 11.91], [6.21, 12.96, 12.05], [6.47, 10.76, 12.37], [0.97, 7.32, 12.55], [1.4, 13.1, 12.93], [4.28, 10.39, 13.61], [1.46, 9.6, 13.99], [5.99, 12.74, 14.18], [6.24, 10.52, 14.51], [6.04, 8.49, 14.67], [1.23, 7.58, 14.78], [4.73, 6.92, 14.93], [3.16, 12.58, 15.04], [2.96, 10.54, 15.2], [3.22, 8.33, 15.53], [0.97, 11.47, 15.72], [4.93, 10.68, 16.1], [1.03, 7.97, 16.78], [4.98, 7.18, 17.16], [2.74, 10.32, 17.35], [2.99, 8.1, 17.68], [6.04, 12.64, 17.84], [1.23, 11.73, 17.94], [4.73, 11.07, 18.1], [-0.09, 10.16, 18.21], [6.49, 8.13, 18.36], [3.22, 12.48, 18.7], [4.5, 9.05, 18.89], [1.68, 8.26, 19.26], [1.03, 12.12, 19.95], [4.98, 11.34, 20.32], [6.25, 7.91, 20.52], [2.97, 12.25, 20.87], [2.77, 10.21, 20.92], [4.73, 9.34, 21.1], [1.45, 8.66, 21.25], [3.44, 7.76, 21.42], [6.48, 12.29, 21.55], [-0.07, 10.08, 21.87], [1.27, 6.63, 22.04], [1.68, 12.34, 22.47], [4.46, 9.9, 23.1], [1.73, 8.95, 23.41], [6.19, 12.19, 23.72], [6.41, 9.79, 23.97], [6.31, 7.81, 23.91], [1.63, 6.99, 24.2], [1.36, 12.92, 24.5], [3.44, 11.97, 24.89], [3.1, 9.88, 24.7], [3.52, 7.68, 24.96], [1.14, 10.85, 24.96], [5.07, 9.58, 25.6], [1.89, 12.77, 37.63], [5.97, 2.95, 37.46], [2.66, 1.77, 37.38], [0.11, 0.66, 37.11], [3.98, 12.73, 36.93], [0.84, 2.89, 37.17], [4.85, 1.8, 36.88], [1.39, 1.87, 35.67], [5.39, 0.77, 35.49], [1.79, 12.8, 35.45], [6.16, 2.95, 35.18], [3.56, 1.87, 34.98], [0.23, 0.77, 34.94], [3.95, 12.82, 34.76], [0.54, 12.86, 33.65], [4.7, 3.01, 33.47], [1.38, 1.92, 33.45], [5.56, 0.83, 33.19], [2.69, 12.88, 32.95], [6.32, 3.03, 32.94], [3.53, 1.94, 32.75], [0.13, 1.96, 31.65], [4.11, 0.87, 31.46], [0.51, 12.91, 31.45], [4.87, 3.07, 31.21], [2.28, 1.97, 30.94], [5.73, 0.89, 30.94], [2.68, 12.91, 30.75], [6.04, 12.97, 29.66], [3.42, 3.11, 29.46], [0.09, 2.03, 29.44], [4.28, 0.94, 29.17], [1.43, 12.96, 28.96], [5.04, 3.11, 28.94], [2.26, 2.01, 28.73], [5.6, 2.1, 27.56], [2.86, 0.97, 27.33], [6.03, 13.08, 27.51], [3.41, 11.98, 27.17], [0.98, 2.03, 26.94], [4.48, 1.01, 26.89], [1.37, 13.0, 26.89], [2.07, 4.02, 37.63], [5.88, 7.32, 37.46], [2.57, 6.15, 37.38], [0.02, 5.04, 37.11], [4.16, 3.98, 36.93], [0.75, 7.27, 37.17], [4.76, 6.17, 36.88], [1.3, 6.25, 35.67], [5.3, 5.15, 35.49], [1.98, 4.05, 35.45], [6.06, 7.32, 35.18], [3.47, 6.24, 34.98], [0.14, 5.15, 34.94], [4.13, 4.06, 34.76], [0.72, 4.1, 33.65], [4.61, 7.38, 33.47], [1.29, 6.3, 33.45], [5.47, 5.2, 33.19], [2.87, 4.12, 32.95], [6.23, 7.41, 32.94], [3.44, 6.31, 32.75], [0.04, 6.34, 31.65], [4.02, 5.25, 31.46], [0.69, 4.15, 31.45], [4.78, 7.44, 31.18], [2.19, 6.36, 30.93], [5.64, 5.27, 30.93], [2.84, 4.17, 30.74], [6.2, 4.21, 29.66], [3.32, 7.49, 29.41], [-0.02, 6.41, 29.4], [4.16, 5.33, 29.2], [1.58, 4.19, 28.93], [4.93, 7.51, 28.84], [2.14, 6.39, 28.71], [5.47, 6.46, 27.44], [2.7, 5.37, 27.33], [6.16, 4.27, 27.53], [3.54, 3.17, 27.31], [0.84, 6.41, 26.94], [4.32, 5.31, 27.02], [1.54, 4.23, 26.74], [1.98, 8.39, 37.63], [5.79, 11.7, 37.46], [2.48, 10.53, 37.38], [-0.08, 9.42, 37.11], [4.07, 8.35, 36.93], [0.66, 11.65, 37.17], [4.67, 10.55, 36.88], [1.21, 10.62, 35.67], [5.21, 9.52, 35.49], [1.88, 8.42, 35.45], [5.97, 11.7, 35.18], [3.38, 10.62, 34.98], [0.05, 9.53, 34.94], [4.04, 8.44, 34.76], [0.63, 8.48, 33.65], [4.52, 11.76, 33.47], [1.2, 10.67, 33.45], [5.38, 9.58, 33.19], [2.78, 8.5, 32.95], [6.14, 11.78, 32.94], [3.35, 10.69, 32.75], [-0.06, 10.72, 31.65], [3.93, 9.62, 31.46], [0.6, 8.53, 31.45], [4.69, 11.82, 31.2], [2.11, 10.72, 30.92], [5.55, 9.64, 30.91], [2.76, 8.55, 30.72], [6.12, 8.58, 29.61], [3.26, 11.86, 29.44], [-0.07, 10.78, 29.45], [4.11, 9.69, 29.15], [1.51, 8.6, 28.86], [4.87, 11.91, 28.92], [2.12, 10.76, 28.68], [5.49, 10.93, 27.64], [2.69, 9.72, 27.23], [6.11, 8.66, 27.42], [3.39, 7.48, 27.14], [0.87, 10.9, 26.91], [4.39, 9.91, 26.83], [1.43, 8.57, 26.68]], "largest_force_eV_per_A": 0.04}, "run_times": ["structure search with the learned potential PET-MAD and D3 (270 atoms): 649 s on 16 vCPUs (AMD EPYC).", "r²SCAN+rVV10 potentials and edges of a bulk crystal in our DFT code (12 atoms): 6 s on 16 vCPUs (AMD EPYC).", "HSE06 band edges of a bulk crystal in our DFT code (12 atoms): 7 s on 16 vCPUs (AMD EPYC).", "r²SCAN+rVV10 relaxation of a slab in our DFT code, 3 runs (126 to 270 atoms): 181 to 2,217 s each on 16 vCPUs (AMD EPYC, Intel Xeon).", "r²SCAN+rVV10 single point of a slab in our DFT code (270 atoms): 679 s on 60 vCPUs (Intel Xeon).", "r²SCAN+rVV10 single point of a slab in our DFT code, 2 runs (126 to 144 atoms): 100 to 285 s each on 16 vCPUs (AMD EPYC)."]}